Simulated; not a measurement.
{"formula": "Sr2YAsO6", "space_group": "Fm-3m", "property": "band gap", "method": {"name": "HSE06, without phonons or spin–orbit coupling, but for the values that name the coupling", "program": "dft", "known_error": "In our tests on crystals other than halides to which it gave 4 to 6 eV, HSE06 missed 14 measured band gaps by 0.4 eV on average, nearly always too narrow, and 28 edges of absorption by as much, either way."}, "values": {"band_gap_eV": 5.83, "gap_type": "direct", "valence_top_at": "Γ", "conduction_bottom_at": "Γ", "least_direct_gap_eV": 5.83, "band_gap_with_spin_orbit_eV": 5.82}, "structure": {"cell": {"a": 8.038}, "sites": [["Sr", "8c", 0.25, 0.25, 0.25], ["Y", "4a", 0, 0, 0], ["As", "4b", 0.5, 0.5, 0.5], ["O", "24e", 0.2719, 0, 0]], "relaxed_in": "r²SCAN", "starting_structure": "a guess, made by putting other elements into a known structure and scaling its cell"}, "ground_state": {"method": "r²SCAN", "program": "dft", "energy_above_hull_meV_per_atom": 67, "band_gap_eV": 4.71, "magnetic_order": "none"}, "notes_on_the_results": {"notes": ["The gap with spin–orbit coupling is HSE06's, less the 0.01 eV that the coupling takes from the gap in r²SCAN on this structure."]}, "run_times": {"this_property": ["HSE06 single point (10 atoms, 4×4×4 k-mesh): 7 s on 16 vCPUs (AMD EPYC).", "r²SCAN+SOC single point with band energies (10 atoms, 4×4×4 k-mesh, with a search for the band edges over many further k-points): 6 s on 16 vCPUs (AMD EPYC).", "Together these used 3.5 vCPU-minutes.", "Of these, the runs added for a study of the band edges with spin–orbit coupling (methods run: r²SCAN+SOC) used 96 vCPU-seconds.", "A calculation may also rest on runs that weren't added for it."]}}